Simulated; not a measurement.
{"property": "nucleation of a metal on a surface: a small cluster, flat against heaped", "metal": "Zn", "atoms": 4, "substrate": "bare β-Si₃N₄(0001)", "series": ["Zn clusters on bare β-Si₃N₄(0001), by the number of atoms", "Clusters of 4 atoms on bare β-Si₃N₄(0001), by the metal", "Clusters of 4 Zn atoms, by the substrate"], "slab": "The slab was cut from the bulk crystal, with five atomic planes. Its lowest layers are held at the bulk's places, and their cut bonds are capped with H. Its top was annealed with the learned potential PET-MAD-S 1.6, and r²SCAN+rVV10 then chose among several forms. Its cell has 123 atoms. This is the cleaved face, whose threefold Si and twofold N atoms have states in the gap. The crystal's own narrow channels run straight through the slab, to its held back. So a structure in which the slab's atoms have moved far can count some of that gain as binding.", "method": "Plane-wave PAW DFT, with a dipole correction, a 2×2 k-mesh and 0.03 eV of Gaussian smearing, from which the energies are extrapolated to none. r²SCAN+rVV10 (cutoff 510 eV) chose the structures. PBEsol (510 eV) and rev-vdW-DF2 (510 eV) relaxed those again wherever they give a value, with no wider search. All are on r²SCAN+rVV10's lattice. HSE06+D3(BJ) (510 eV) gives single points on r²SCAN+rVV10's structures. In the DFT code each final energy had a search for lower electronic states with collinear spins, which doesn't try every magnetic order. There is no spin–orbit, zero-point or thermal term, and no vibrations were calculated. The free atom is in each method's lowest state, which needn't be the real atom's.", "search": "The learned potentials PET-MAD-S v1.6.0 and PET-OMat-S v1.0.0 (with D3) and a third one relaxed 522 random, grown and altered starts, some of them as deep as the lone adatom, and any that split or came within 4.3 Å of its periodic image was dropped. r²SCAN+rVV10 at 450 eV on a 1×1 k-mesh shifted off Γ began to relax 25 of their low structures, and went on with 7, of which 3 had the full settings. A potential also chose some of the relaxations' steps, but every structure here ends on DFT's own forces (at most 0.06 eV/Å, or 0.08 in the other relaxed methods). PBEsol's values for the lone adatom are from another structure, which another search had chosen, and which is 0.11 eV lower in that method. rev-vdW-DF2's values for the lone adatom are from another structure, which another search had chosen, and which is 0.36 eV lower in that method. The lone adatom was relaxed from a structure that another search had found.", "definitions": "A cluster is heaped if an atom sits on top of others, or stands over 1.2 Å above one and clearly further from the slab, so an upright one counts. Any other is called flat, and can be tilted, puckered or even three-dimensional. Either may be a saddle. One under which a bond of the slab has parted counts apart, as reacted. Reactions, alloying and defects weren't searched for. But for their difference, the energies are of the lower of flat and heaped, and a positive binding is a gain.", "known_errors": "This method missed our own marks against measurements. In r²SCAN+rVV10, dimers' binding on metals had a median error of 47% (0.09 eV; always guessing the measured median gives 34%), too strong in 6 of 14, with the right sign in 10 of 11 changes over 0.1 eV. Lone atoms' binding, nearly all on metals, had a median error of 26% (0.53 eV; always guessing the measured median gives 15%), too strong in 21 of 26, with the right sign in 48 of 62 changes over 0.1 eV. Whether the flat cluster of six is the lower gave the observed wetting in 50 of 59 pairs, and wrongly said 'wets' in 9 and 'does not wet' in 0, while guessing that metals alone are wetted gets 50. No nitride, silica or passivated face was among these. A search of twice the effort from another seed, on 25 random pairs of this sort, ended over 0.1 eV lower for 8 of 129 structures and as much higher for 1 (by at most 1.2 eV, or 11% of that one's binding against free atoms). It found 6 forms that the first hadn't, and missed 3. With a denser mesh (and a metal one layer thicker) or a wider sheet, the binding per atom of 12 clusters of four against free atoms moved by at most 0.09 eV (2%). Heaped less flat moved by at most 0.11 eV (10% of its mean size), but for one case whose new search missed the lowest heap, by 2.0 eV.", "doubts": ["Some of these results are doubtful; see the notes after them."], "energies_eV": {"heaped less flat, for the whole cluster (positive if flat is lower)": {"r²SCAN+rVV10": 0.43, "PBEsol": 0.41, "rev-vdW-DF2": 0.18, "HSE06+D3(BJ)": 0.31}, "binding per atom, against lone adatoms": {"r²SCAN+rVV10": 0.16, "PBEsol": 0.24, "rev-vdW-DF2": 0.14, "HSE06+D3(BJ)": 0.19}, "binding of the last atom, against a lone adatom": {"r²SCAN+rVV10": -0.67, "PBEsol": -0.59, "rev-vdW-DF2": -0.58}, "energy per atom over the bulk metal": {"r²SCAN+rVV10": -0.36, "PBEsol": -0.33, "rev-vdW-DF2": -0.43}, "binding per atom, against free atoms": {"r²SCAN+rVV10": 2.05, "PBEsol": 1.91, "rev-vdW-DF2": 1.54, "HSE06+D3(BJ)": 1.93}, "binding against two clusters, of 2 and 2 atoms": {"r²SCAN+rVV10": 0.87, "PBEsol": 1.24, "rev-vdW-DF2": 1.37, "HSE06+D3(BJ)": 0.7}}, "agreement_on_the_sign": {"heaped less flat, for the whole cluster (positive if flat is lower)": "all 4 methods agree", "binding per atom, against lone adatoms": "all 4 methods agree"}, "structures_in_r²SCAN+rVV10": {"surface_cell_ang": [[13.16, 0.0], [-6.58, 11.4]], "flat": {"shape": "planar", "raised_atoms": 0, "distances_between_neighbours_ang": [2.4, 2.49, 2.68, 2.84], "each_atom's_nearest_in_the_slab_ang": ["N 1.94", "N 1.98", "N 1.96", "N 2.03"], "heights_over_the_clean_slab's_highest_atom_but_H_ang": [1.0, 1.19, 1.05, 1.23], "largest_move_of_a_slab_atom_but_H_ang": 0.35, "bader_charge_e": 1.5, "atoms'_Hirshfeld_moments_muB": [0.0, 0.0, 0.0, 0.0], "moment_of_the_cell_muB": 0.0, "highest_filled_and_lowest_empty_level_on_the_mesh_from_the_vacuum_eV": [-4.92, -4.05], "binding_within_the_cluster_lifted_off_and_frozen_eV": 0.51, "binding_of_that_frozen_cluster_to_the_slab_eV": 7.69, "distance_to_its_periodic_image_ang": 8.4, "atoms_from_its_middle_ang": ["Zn 0.17 -2.02 -0.12", "Zn -0.26 0.62 0.07", "Zn 2.26 -0.67 -0.07", "Zn -2.17 2.07 0.12"], "nearest_slab_atoms_ang": ["N -1.24 -2.32 -1.42", "N 3.05 -1.87 -1.40", "N 0.61 1.60 -1.42", "N -3.61 2.00 -1.32", "Si 2.26 1.32 -1.33", "Si 1.95 -3.14 -1.33", "Si -1.75 -0.74 -1.36", "Si 3.53 -1.04 -2.80", "Si -0.36 1.59 -2.80", "Si -0.72 -3.13 -2.81", "N 2.83 0.56 -2.82", "N 1.02 -3.28 -2.82", "N -1.41 2.97 -2.76", "N -1.40 0.17 -2.81", "Si -3.12 2.80 -2.78", "Si -4.38 0.58 -1.59"]}, "heaped": {"shape": "three-dimensional", "raised_atoms": 1, "distances_between_neighbours_ang": [2.6, 2.6, 2.6], "each_atom's_nearest_in_the_slab_ang": ["N 1.91", "N 1.91", "N 3.65", "N 1.91"], "heights_over_the_clean_slab's_highest_atom_but_H_ang": [1.03, 1.03, 2.45, 1.03], "largest_move_of_a_slab_atom_but_H_ang": 0.33, "bader_charge_e": 1.5, "atoms'_Hirshfeld_moments_muB": [0.0, 0.0, 0.0, 0.0], "moment_of_the_cell_muB": 0.0, "highest_filled_and_lowest_empty_level_on_the_mesh_from_the_vacuum_eV": [-4.87, -3.39], "binding_within_the_cluster_lifted_off_and_frozen_eV": 0.67, "binding_of_that_frozen_cluster_to_the_slab_eV": 7.09, "distance_to_its_periodic_image_ang": 9.7, "atoms_from_its_middle_ang": ["Zn -1.40 1.67 -0.36", "Zn 2.15 0.38 -0.36", "Zn 0.00 0.00 1.07", "Zn -0.75 -2.05 -0.36"], "nearest_slab_atoms_ang": ["N 2.23 -1.04 -1.62", "N -2.02 -1.41 -1.62", "N -0.21 2.45 -1.62", "Si -2.65 0.16 -1.59", "Si 1.46 2.22 -1.59", "Si 1.19 -2.38 -1.59", "Si -1.52 -2.22 -3.06", "Si 2.68 -0.21 -3.06", "Si -1.16 2.43 -3.06", "N 1.98 1.41 -3.08", "N -2.20 1.01 -3.08", "N 0.23 -2.41 -3.08"]}}, "states_in_HSE06+D3(BJ)": {"flat": {"moment_of_the_cell_muB": 0.0, "highest_filled_and_lowest_empty_level_on_the_mesh_from_the_vacuum_eV": [-4.99, -3.81]}, "heaped": {"moment_of_the_cell_muB": 0.0, "highest_filled_and_lowest_empty_level_on_the_mesh_from_the_vacuum_eV": [-5.03, -3.08]}, "clean slab": {"band_edges_from_the_vacuum_on_a_3x3_mesh_through_Gamma_eV": [-6.75, -3.02]}, "D3's_part_of_heaped_less_flat_which_can_jump_with_coordination_eV": 0.09}, "lone_adatom": {"binding_against_the_free_atom_eV": {"r²SCAN+rVV10": 1.89, "PBEsol": 1.67, "rev-vdW-DF2": 1.4, "HSE06+D3(BJ)": 1.74}, "in_r²SCAN+rVV10": {"each_atom's_nearest_in_the_slab_ang": ["N 2.01, N 2.02, N 2.08"], "heights_over_the_clean_slab's_highest_atom_but_H_ang": [-0.15], "largest_move_of_a_slab_atom_but_H_ang": 0.4, "bader_charge_e": 1.1, "atoms'_Hirshfeld_moments_muB": [-0.1], "moment_of_the_cell_muB": -2.0, "highest_filled_and_lowest_empty_level_on_the_mesh_from_the_vacuum_eV": [-5.23, -3.56]}}, "free_atom's_unpaired_electrons": {"r²SCAN+rVV10": 0.0, "PBEsol": 0.0, "rev-vdW-DF2": 0.0, "HSE06+D3(BJ)": 0.0}, "bulk_metal_cohesive_energy_eV": {"r²SCAN+rVV10": 1.69, "PBEsol": 1.58, "rev-vdW-DF2": 1.1}, "clean_slab_in_r²SCAN+rVV10": {"band_edges_from_the_vacuum_on_a_3x3_mesh_through_Gamma_eV": [-6.19, -3.34]}, "other_runs": "Those of the lone adatom, the clean slab and the other references are in this pair's record of two atoms, and each smaller cluster's in its own.", "notes_on_the_results": {"doubts": ["The lone adatom is only metastable. A separate search found one that stretches or opens a bond of the surface, and is more strongly bound by 0.45 eV in PBEsol (21% of its binding)."]}, "run_times": ["relaxations with a learned potential, and not DFT, 5 runs (127 atoms): 1 to 24 s each on one shared H100.", "search for a cluster's structures on the learned potential PET-MAD-S v1.6.0 (127 atoms): 1,345 s on 8 vCPUs (AMD EPYC).", "search for a cluster's structures on the learned potential PET-OMat-S v1.0.0 (127 atoms): 925 s on 8 vCPUs (AMD EPYC).", "r²SCAN+rVV10 points of a first look at a cluster, in the DFT code, 5 runs (127 atoms): 11 to 14 s each on one H100.", "r²SCAN+rVV10 points of a first look at a cluster (first steps chosen on PET-MAD-S v1.6.0, corrected to them), in the DFT code, 9 runs (127 atoms): 20 to 32 s each on one H100.", "r²SCAN+rVV10 points of a first look at a cluster (first steps chosen on PET-OMat-S v1.0.0, corrected to them), in the DFT code, 11 runs (127 atoms): 18 to 29 s each on one H100.", "r²SCAN+rVV10 points that relax a cluster (first steps chosen on PET-OMat-S v1.0.0, corrected to them), in the DFT code (127 atoms): 17 s on one H100.", "r²SCAN+rVV10 points that relax a cluster (first steps chosen on PET-MAD-S v1.6.0, corrected to them), in the DFT code, 3 runs (127 atoms): 22 to 43 s each on one H100.", "r²SCAN+rVV10 points that relax a cluster, in the DFT code, 2 runs (127 atoms): 16 s each on one H100.", "r²SCAN+rVV10 points that relax a cluster, with the search for lower states (first steps chosen on PET-MAD-S v1.6.0, corrected to them), in the DFT code, 2 runs (127 atoms): 32 to 33 s each on one H100.", "r²SCAN+rVV10 points that relax a cluster, with the search for lower states, in the DFT code (127 atoms): 23 s on one H100.", "search for a cluster's structures at the lone adatom's depth, on the learned potential PET-MAD-S v1.6.0 (127 atoms): 304 s on 16 vCPUs (AMD EPYC).", "search for a cluster's structures at the lone adatom's depth, on the learned potential PET-OMat-S v1.0.0 (127 atoms): 110 s on 16 vCPUs (Intel Xeon).", "PBEsol points that relax a cluster, with the search for lower states (first steps chosen on PET-MAD-S v1.6.0, corrected to them), in the DFT code, 2 runs (127 atoms): 22 to 41 s each on one H100.", "rev-vdW-DF2 points that relax a cluster, with the search for lower states (first steps chosen on PET-MAD-S v1.6.0, corrected to them), in the DFT code, 2 runs (127 atoms): 29 to 31 s each on one H100.", "HSE06+D3(BJ) single point of a cluster on its slab, with the search for lower states, in the DFT code, 2 runs (127 atoms): 42 to 50 s each on one H100.", "r²SCAN+rVV10 single points of a cluster lifted off its slab, with the search for lower states, in the DFT code, 2 runs (4 atoms): 9 to 10 s each on one H100."]}